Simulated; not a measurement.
{"material": "Pnma MoO₃(100) on Cmcm Al₂TiO₅(010)", "family": "junctions of semiconductors and insulators", "design": {"substrate": "Al2TiO5", "film": "MoO3", "fit": 1}, "method": "One abrupt interface between two stoichiometric slabs in vacuum, at 0 K, with the film strained to the substrate. Indices are on the axes of each space group's standard setting. Each crystal was relaxed beforehand in r²SCAN+rVV10 in VASP. The learned potential PET-MAD ranked its faces and endings, and with D3 chose the arrangement, and but for magnetic metals and some other magnets set the film's thinning and inner displacements and each slab's far face, which DFT holds as they are. r²SCAN+rVV10 in our DFT code (PAW, 480 eV, dipole correction) relaxed up to 6 Å on each side of the interface, and the same atoms of each slab alone, for up to three pairs of endings. The values are those of the pair with the highest work of separation less the cost of its two cuts, which is the potential's less what the bare slabs gain in DFT. Band edges are those of the unstrained bulk crystals in HSE06, plus any spin–orbit shift from r²SCAN in VASP, lined up by the atoms' potentials in each slab's middle, and followed to the interface along any field there.", "check_against_measurements": {"summary": "The valence offsets were compared with published measurements on 103 pairs, whatever face was measured, and the conduction offsets on 40, many of them derived from measured gaps. They were 0.91 and 0.93 eV off (root mean square). Half of the valence offsets were within 0.38 eV, but 19 missed by over 1 eV, and the worst by 3.9 eV. Sorted afterwards, those with a face that is said to be made neutral by a partly filled plane, or with a warning of a field, did no better than predicting no change, and those with a gap of over 6 eV were about 1.2 eV off. The work and the dipole are unchecked. About a fifth of the library was added after this comparison: most of its magnets, ordered alloys and semimetals, every crystal of over 24 atoms, and those with Pr, Nd or a noble gas.", "properties": {"valence offset": {"bar": "missed, with a mean error in a change of 0.92 eV, against a bar of 0.35 and 1.76 for predicting no change", "least_change_taken_as_resolved": "0.95 eV"}, "conduction offset": {"bar": "missed, with a mean error in a change of 0.70 eV, against a bar of 0.35 and 1.42 for predicting no change", "least_change_taken_as_resolved": "0.95 eV"}}}, "known_limit": "Our DFT code often warns that a k-mesh, which is shifted off Γ, lacks the crystal's symmetry. For 107 bulk crystals with that warning, the HSE06 gaps were within 0.1 eV of VASP's. Its effect on the slabs is untested.", "warnings": ["Nothing tests how far the two crystals would react in time, or whether this interface could be grown. Other faces, endings or oxygen contents can give very different values."], "substrate": {"formula": "Al2TiO5", "space_group": "Cmcm", "lattice_lengths_A": [3.59, 9.327, 9.641], "face": "(010)", "cells_in_the_ending": 1, "outer_planes_before_relaxing": "O₂, Al₂ at 0.9 Å, TiO₂ at 1.3 Å, O₂ at 1.9 Å", "on_the_relaxed_bare_face": "each element's outermost atom lies at a depth of 0.0 Å for O, 1.0 Å for Ti and 1.1 Å for Al", "hse06_gap_eV": 4.72, "r2scan_rvv10_gap_without_spin_orbit_coupling_eV": 3.43, "spin_orbit_coupling_included": false, "bare_ionisation_energy_eV": 9.01, "bare_electron_affinity_eV": 4.29}, "film": {"formula": "MoO3", "space_group": "Pnma", "lattice_lengths_A": [13.616, 3.687, 3.901], "face": "(100)", "cells_in_the_ending": 1, "outer_planes_before_relaxing": "O, MoO at 1.8 Å, O at 2.2 Å", "on_the_relaxed_bare_face": "each element's outermost atom lies at a depth of 0.0 Å for O and 1.7 Å for Mo", "note": "The lattice lengths are the unstrained crystal's, and the bare levels the strained film's.", "hse06_gap_eV": 3.2, "r2scan_rvv10_gap_without_spin_orbit_coupling_eV": 2.25, "spin_orbit_coupling_included": true, "bare_ionisation_energy_eV": 9.56, "bare_electron_affinity_eV": 6.36}, "fit": "5 cells of MoO₃(100) on 2 of Al₂TiO₅(010), with [010] along [100], in 69.2 Å² and 248 atoms; the film is strained by −1.1% and −2.6% in the plane and +2.8% along its normal", "values": {"valence_offset_eV": -0.53, "conduction_offset_eV": -2.05, "work_of_separation_J_per_m2": 0.25, "shortest_distance_across_A": 2.65, "interface_dipole_eV": 0.01, "alignment": "staggered (type II), with the lower conduction edge in MoO₃ and the higher valence edge in Al₂TiO₅"}, "standard_errors": {}, "definitions": {"valence_offset_eV": "The film's valence edge less the substrate's.", "conduction_offset_eV": "The film's conduction edge less the substrate's.", "work_of_separation_J_per_m2": "The energy to part the interface into two relaxed slabs, with the film still strained.", "shortest_distance_across_A": "The shortest distance between an atom of the substrate and one of the film.", "interface_dipole_eV": "How far joining raises the film's levels against the substrate's, from where a common vacuum level puts them."}, "search": ["the learned potential PET-MAD, with D3's dispersion, relaxed 32 placings, and has a work of separation of 0.28 J/m² for this one", "Al₂TiO₅ ends, before relaxing and in one cell of its face, in O₂, Al₂ at 0.9 Å, TiO₂ at 1.3 Å, O₂ at 1.9 Å", "MoO₃ ends, before relaxing and in one cell of its face, in O, MoO at 1.8 Å, O at 2.2 Å"], "other_endings": [], "bonding": "shortest distance across 2.65 Å (O–O, the film's atom first); contacts within 1.17 times their covalent radii and 0.7 Å of both atoms' shortest: none", "structure": {"cell_A": [[3.59, 0.0, 0.0], [0.0, 19.282, 0.0], [0.0, 0.0, 53.76]], "symbols": "O O Al Al Ti O O O O O O Ti Al Al O O O O Al Al Ti O O O O O O Ti Al Al O O O O Al Al Ti O O O O O O Ti Al Al O O O O Al Al Ti O O O O O O Ti Al Al O O O O Al Al Ti O O O O O O Ti Al Al O O O O Al Al Ti O O O O O O Ti Al Al O O O O Al Al Ti O O O O O O Ti Al Al O O O O Al Al Ti O O O O O O Ti Al Al O O O Mo O O O O Mo O O Mo O O O O Mo O O Mo O O O O Mo O O Mo O O O O Mo O O Mo O O O O Mo O O Mo O O O O Mo O O Mo O O O O Mo O O Mo O O O O Mo O O Mo O O O O Mo O O Mo O O O O Mo O O Mo O O O O Mo O O Mo O O O O Mo O O Mo O O O O Mo O O Mo O O O O Mo O O Mo O O O O Mo O", "substrate_atoms": 128, "positions_from_the_learned_potential_A": [[3.59, 3.85, 6.86], [3.59, 0.97, 6.86], [3.59, 9.21, 7.94], [3.59, 5.26, 7.94], [3.59, 2.41, 7.89], [1.79, 5.52, 8.13], [1.79, 8.95, 8.14], [3.59, 7.23, 8.59], [1.79, 2.41, 8.82], [3.59, 4.2, 9.44], [3.59, 0.62, 9.45], [1.79, 7.23, 9.41], [1.79, 0.65, 9.82], [1.79, 4.17, 9.82], [1.79, 5.93, 10.68], [1.79, 8.53, 10.68], [1.79, 3.68, 11.55], [1.79, 1.14, 11.55], [1.8, 9.1, 12.43], [1.8, 5.36, 12.43], [1.8, 2.41, 12.84], [0.0, 5.46, 12.86], [0.0, 9.0, 12.86], [1.8, 7.23, 13.3], [0.0, 2.41, 13.59], [1.8, 4.18, 14.03], [1.8, 0.64, 14.03], [0.0, 7.23, 14.05], [0.0, 0.54, 14.47], [0.0, 4.28, 14.47], [0.0, 5.95, 15.37], [0.0, 8.51, 15.37], [3.59, 3.69, 16.2], [3.59, 1.13, 16.2], [3.59, 9.1, 17.09], [3.59, 5.36, 17.09], [0.0, 2.41, 17.51], [1.8, 5.46, 17.53], [1.8, 9.0, 17.53], [0.0, 7.23, 17.97], [1.8, 2.41, 18.26], [3.59, 4.18, 18.7], [3.59, 0.64, 18.7], [1.8, 7.23, 18.72], [1.8, 0.54, 19.13], [1.8, 4.28, 19.13], [1.8, 5.96, 20.0], [1.79, 8.5, 20.0], [1.8, 3.7, 20.87], [1.8, 1.12, 20.88], [1.8, 9.01, 21.73], [1.8, 5.45, 21.73], [1.8, 2.41, 22.16], [0.0, 5.43, 22.1], [0.0, 9.04, 22.09], [1.8, 7.23, 22.68], [0.0, 2.41, 22.98], [1.8, 4.14, 23.41], [1.8, 0.68, 23.4], [0.0, 7.23, 23.59], [0.0, 0.45, 23.64], [0.0, 4.38, 23.62], [0.0, 5.83, 24.65], [0.0, 8.64, 24.64], [3.59, 13.49, 6.86], [3.59, 10.61, 6.86], [3.59, 18.85, 7.94], [3.59, 14.9, 7.94], [3.59, 12.05, 7.89], [1.79, 15.16, 8.13], [1.79, 18.59, 8.14], [3.59, 16.88, 8.59], [1.79, 12.05, 8.82], [3.59, 13.85, 9.44], [3.59, 10.26, 9.45], [1.79, 16.87, 9.41], [1.79, 10.29, 9.82], [1.79, 13.81, 9.82], [1.79, 15.57, 10.68], [1.79, 18.17, 10.68], [1.79, 13.32, 11.55], [1.79, 10.78, 11.55], [1.8, 18.74, 12.43], [1.8, 15.0, 12.43], [1.8, 12.05, 12.84], [0.0, 15.1, 12.86], [0.0, 18.64, 12.86], [1.8, 16.87, 13.3], [0.0, 12.05, 13.59], [1.8, 13.82, 14.03], [1.8, 10.28, 14.03], [0.0, 16.87, 14.05], [0.0, 10.18, 14.47], [0.0, 13.92, 14.47], [0.0, 15.59, 15.37], [0.0, 18.15, 15.37], [3.59, 13.33, 16.2], [3.59, 10.77, 16.2], [3.59, 18.74, 17.09], [3.59, 15.0, 17.09], [0.0, 12.05, 17.51], [1.8, 15.1, 17.53], [1.8, 18.64, 17.53], [0.0, 16.87, 17.97], [1.8, 12.05, 18.26], [3.59, 13.82, 18.7], [3.59, 10.28, 18.7], [1.8, 16.87, 18.72], [1.8, 10.18, 19.13], [1.8, 13.92, 19.13], [1.8, 15.6, 20.01], [1.79, 18.14, 20.01], [1.8, 13.35, 20.87], [1.8, 10.76, 20.87], [1.8, 18.64, 21.76], [1.8, 15.1, 21.75], [1.8, 12.06, 22.15], [0.0, 15.08, 22.12], [0.0, 18.66, 22.12], [1.8, 16.87, 22.75], [0.0, 12.05, 22.97], [1.8, 13.78, 23.4], [1.8, 10.32, 23.4], [0.0, 16.87, 23.68], [0.0, 10.09, 23.61], [0.0, 14.01, 23.63], [0.0, 15.42, 24.69], [0.0, 18.31, 24.7], [0.0, 16.54, 46.9], [0.0, 16.39, 45.24], [0.0, 14.65, 45.0], [1.8, 16.68, 44.64], [0.0, 12.77, 42.78], [1.8, 14.8, 42.45], [1.8, 13.07, 42.2], [1.8, 12.94, 40.53], [0.01, 14.87, 39.88], [0.01, 15.0, 38.21], [0.0, 12.87, 37.96], [1.8, 14.7, 37.63], [3.58, 14.75, 35.78], [1.79, 16.58, 35.45], [1.79, 14.45, 35.2], [1.79, 14.57, 33.53], [3.58, 16.5, 32.89], [3.58, 16.38, 31.22], [3.58, 14.65, 30.95], [1.79, 16.67, 30.61], [3.58, 12.77, 28.67], [1.79, 14.76, 28.25], [1.78, 13.03, 28.08], [1.79, 12.77, 26.42], [0.0, 12.68, 46.9], [0.0, 12.53, 45.24], [0.0, 10.8, 45.0], [1.8, 12.83, 44.64], [0.0, 8.91, 42.78], [1.8, 10.94, 42.45], [1.8, 9.22, 42.2], [1.8, 9.08, 40.53], [0.01, 11.01, 39.88], [0.01, 11.15, 38.21], [0.0, 9.01, 37.96], [1.8, 10.84, 37.63], [3.58, 10.89, 35.78], [1.79, 12.72, 35.45], [1.79, 10.59, 35.2], [1.79, 10.71, 33.53], [3.58, 12.65, 32.89], [3.58, 12.52, 31.22], [3.58, 10.79, 30.95], [1.79, 12.83, 30.63], [3.58, 8.88, 28.66], [1.79, 10.95, 28.55], [1.79, 9.26, 28.11], [1.79, 9.39, 26.46], [0.0, 8.82, 46.9], [0.0, 8.68, 45.24], [0.0, 6.94, 45.0], [1.8, 8.97, 44.64], [0.0, 5.06, 42.78], [1.8, 7.09, 42.45], [1.8, 5.36, 42.2], [1.8, 5.23, 40.53], [0.01, 7.15, 39.88], [0.01, 7.29, 38.21], [0.0, 5.16, 37.96], [1.8, 6.98, 37.63], [3.58, 7.04, 35.78], [1.79, 8.87, 35.45], [1.79, 6.73, 35.2], [1.79, 6.86, 33.53], [3.58, 8.79, 32.89], [3.58, 8.67, 31.22], [3.58, 6.94, 30.96], [1.79, 8.94, 30.63], [3.58, 5.08, 28.68], [1.79, 7.08, 28.08], [1.79, 5.33, 28.08], [1.79, 4.9, 26.47], [0.0, 4.97, 46.9], [0.0, 4.82, 45.24], [0.0, 3.08, 45.0], [1.8, 5.11, 44.64], [0.0, 1.2, 42.78], [1.8, 3.23, 42.45], [1.8, 1.5, 42.2], [1.8, 1.37, 40.53], [0.01, 3.3, 39.88], [0.01, 3.43, 38.21], [0.0, 1.3, 37.96], [1.8, 3.13, 37.63], [3.58, 3.18, 35.78], [1.79, 5.01, 35.45], [1.79, 2.88, 35.2], [1.79, 3.0, 33.53], [3.58, 4.93, 32.89], [3.58, 4.81, 31.22], [3.58, 3.08, 30.95], [1.79, 5.12, 30.61], [3.58, 1.18, 28.66], [1.79, 3.2, 28.5], [1.78, 1.5, 28.1], [1.78, 1.52, 26.41], [0.0, 1.11, 46.9], [0.0, 0.96, 45.24], [0.0, 18.51, 45.0], [1.8, 1.26, 44.64], [0.0, 16.63, 42.78], [1.8, 18.66, 42.45], [1.8, 16.93, 42.2], [1.8, 16.8, 40.53], [0.01, 18.72, 39.88], [0.01, 18.86, 38.21], [0.0, 16.73, 37.96], [1.8, 18.55, 37.63], [3.58, 18.61, 35.78], [1.79, 1.15, 35.45], [1.79, 18.3, 35.2], [1.79, 18.43, 33.53], [3.58, 1.08, 32.89], [3.58, 0.95, 31.22], [3.58, 18.5, 30.95], [1.79, 1.23, 30.63], [3.58, 16.61, 28.67], [1.79, 18.67, 28.3], [1.79, 16.93, 28.09], [1.79, 16.78, 26.44]], "relaxed_positions_A": [[3.59, 3.85, 6.86], [3.59, 0.97, 6.86], [3.59, 9.21, 7.94], [3.59, 5.26, 7.94], [3.59, 2.41, 7.89], [1.79, 5.52, 8.13], [1.79, 8.95, 8.14], [3.59, 7.23, 8.59], [1.79, 2.41, 8.82], [3.59, 4.2, 9.44], [3.59, 0.62, 9.45], [1.79, 7.23, 9.41], [1.79, 0.65, 9.82], [1.79, 4.17, 9.82], [1.79, 5.93, 10.68], [1.79, 8.53, 10.68], [1.79, 3.68, 11.55], [1.79, 1.14, 11.55], [1.8, 9.1, 12.43], [1.8, 5.36, 12.43], [1.8, 2.41, 12.84], [0.0, 5.46, 12.86], [0.0, 9.0, 12.86], [1.8, 7.23, 13.3], [0.0, 2.41, 13.59], [1.8, 4.18, 14.03], [1.8, 0.64, 14.03], [0.0, 7.23, 14.05], [0.0, 0.54, 14.47], [0.0, 4.28, 14.47], [0.0, 5.95, 15.37], [0.0, 8.51, 15.37], [3.59, 3.69, 16.2], [3.59, 1.13, 16.2], [3.59, 9.1, 17.09], [3.59, 5.36, 17.09], [0.0, 2.41, 17.51], [1.8, 5.46, 17.53], [1.8, 9.0, 17.53], [0.0, 7.23, 17.97], [1.8, 2.41, 18.26], [3.59, 4.18, 18.7], [3.59, 0.64, 18.7], [1.8, 7.23, 18.72], [1.8, 0.54, 19.13], [1.8, 4.28, 19.13], [1.8, 5.96, 20.02], [1.8, 8.5, 20.01], [1.8, 3.7, 20.88], [1.8, 1.11, 20.88], [1.8, 9.01, 21.74], [1.8, 5.45, 21.74], [1.8, 2.4, 22.17], [0.0, 5.42, 22.12], [0.0, 9.04, 22.11], [1.8, 7.23, 22.7], [0.0, 2.41, 22.99], [1.79, 4.13, 23.43], [1.79, 0.68, 23.42], [0.0, 7.23, 23.62], [-0.0, 0.43, 23.66], [-0.0, 4.38, 23.64], [0.0, 5.81, 24.68], [0.0, 8.64, 24.67], [3.59, 13.49, 6.86], [3.59, 10.61, 6.86], [3.59, 18.85, 7.94], [3.59, 14.9, 7.94], [3.59, 12.05, 7.89], [1.79, 15.16, 8.13], [1.79, 18.59, 8.14], [3.59, 16.88, 8.59], [1.79, 12.05, 8.82], [3.59, 13.85, 9.44], [3.59, 10.26, 9.45], [1.79, 16.87, 9.41], [1.79, 10.29, 9.82], [1.79, 13.81, 9.82], [1.79, 15.57, 10.68], [1.79, 18.17, 10.68], [1.79, 13.32, 11.55], [1.79, 10.78, 11.55], [1.8, 18.74, 12.43], [1.8, 15.0, 12.43], [1.8, 12.05, 12.84], [0.0, 15.1, 12.86], [0.0, 18.64, 12.86], [1.8, 16.87, 13.3], [0.0, 12.05, 13.59], [1.8, 13.82, 14.03], [1.8, 10.28, 14.03], [0.0, 16.87, 14.05], [0.0, 10.18, 14.47], [0.0, 13.92, 14.47], [0.0, 15.59, 15.37], [0.0, 18.15, 15.37], [3.59, 13.33, 16.2], [3.59, 10.77, 16.2], [3.59, 18.74, 17.09], [3.59, 15.0, 17.09], [0.0, 12.05, 17.51], [1.8, 15.1, 17.53], [1.8, 18.64, 17.53], [0.0, 16.87, 17.97], [1.8, 12.05, 18.26], [3.59, 13.82, 18.7], [3.59, 10.28, 18.7], [1.8, 16.87, 18.72], [1.8, 10.18, 19.13], [1.8, 13.92, 19.13], [1.8, 15.6, 20.02], [1.8, 18.14, 20.02], [1.8, 13.35, 20.88], [1.8, 10.76, 20.88], [1.79, 18.64, 21.76], [1.79, 15.1, 21.76], [1.8, 12.05, 22.17], [-0.0, 15.08, 22.14], [-0.0, 18.66, 22.15], [1.79, 16.87, 22.77], [-0.0, 12.05, 22.98], [1.79, 13.77, 23.42], [1.8, 10.33, 23.42], [-0.0, 16.87, 23.7], [0.0, 10.08, 23.63], [-0.0, 14.01, 23.65], [-0.0, 15.42, 24.73], [-0.0, 18.31, 24.74], [0.0, 16.56, 46.84], [0.0, 16.41, 45.18], [0.01, 14.68, 44.94], [1.8, 16.71, 44.59], [0.0, 12.79, 42.73], [1.8, 14.82, 42.4], [1.8, 13.1, 42.14], [1.8, 12.96, 40.48], [0.01, 14.89, 39.82], [0.01, 15.03, 38.15], [0.01, 12.89, 37.9], [1.8, 14.72, 37.57], [3.58, 14.77, 35.72], [1.79, 16.6, 35.39], [1.79, 14.47, 35.14], [1.79, 14.59, 33.47], [3.59, 16.53, 32.83], [3.59, 16.39, 31.16], [3.59, 14.66, 30.91], [1.79, 16.69, 30.58], [3.58, 12.79, 28.72], [1.79, 14.79, 28.3], [1.79, 13.06, 28.13], [1.79, 12.81, 26.47], [0.0, 12.7, 46.84], [0.0, 12.56, 45.18], [0.01, 10.82, 44.94], [1.8, 12.85, 44.59], [0.0, 8.94, 42.73], [1.8, 10.97, 42.4], [1.8, 9.24, 42.14], [1.8, 9.11, 40.48], [0.01, 11.03, 39.82], [0.01, 11.17, 38.15], [0.01, 9.04, 37.9], [1.8, 10.86, 37.57], [3.58, 10.92, 35.72], [1.79, 12.75, 35.39], [1.79, 10.61, 35.14], [1.79, 10.74, 33.47], [3.59, 12.67, 32.83], [3.59, 12.53, 31.17], [3.59, 10.8, 30.92], [1.79, 12.85, 30.58], [3.58, 8.91, 28.71], [1.79, 10.97, 28.56], [1.79, 9.27, 28.14], [1.79, 9.38, 26.49], [0.0, 8.85, 46.84], [0.0, 8.7, 45.18], [0.01, 6.96, 44.94], [1.8, 8.99, 44.59], [0.0, 5.08, 42.73], [1.8, 7.11, 42.4], [1.8, 5.38, 42.14], [1.8, 5.25, 40.48], [0.01, 7.18, 39.82], [0.01, 7.31, 38.15], [0.01, 5.18, 37.9], [1.8, 7.01, 37.57], [3.58, 7.06, 35.72], [1.79, 8.89, 35.39], [1.79, 6.76, 35.14], [1.79, 6.88, 33.47], [3.59, 8.81, 32.83], [3.59, 8.67, 31.17], [3.59, 6.94, 30.92], [1.79, 8.96, 30.59], [3.58, 5.09, 28.76], [1.78, 7.11, 28.17], [1.78, 5.35, 28.15], [1.78, 4.95, 26.53], [0.0, 4.99, 46.84], [0.0, 4.84, 45.18], [0.01, 3.11, 44.94], [1.8, 5.14, 44.59], [0.0, 1.22, 42.73], [1.8, 3.26, 42.4], [1.8, 1.53, 42.14], [1.8, 1.4, 40.48], [0.01, 3.32, 39.82], [0.01, 3.46, 38.15], [0.01, 1.32, 37.9], [1.8, 3.15, 37.57], [3.58, 3.2, 35.72], [1.79, 5.03, 35.39], [1.79, 2.9, 35.14], [1.79, 3.02, 33.47], [3.59, 4.96, 32.83], [3.59, 4.82, 31.17], [3.59, 3.09, 30.92], [1.79, 5.14, 30.58], [3.58, 1.2, 28.7], [1.79, 3.22, 28.53], [1.79, 1.52, 28.13], [1.79, 1.54, 26.45], [0.0, 1.13, 46.84], [0.0, 0.99, 45.18], [0.01, 18.53, 44.94], [1.8, 1.28, 44.59], [0.0, 16.65, 42.73], [1.8, 18.68, 42.4], [1.8, 16.95, 42.14], [1.8, 16.82, 40.48], [0.01, 18.75, 39.82], [0.01, 18.88, 38.15], [0.01, 16.75, 37.9], [1.8, 18.58, 37.57], [3.58, 18.63, 35.72], [1.79, 1.18, 35.39], [1.79, 18.33, 35.14], [1.79, 18.45, 33.47], [3.59, 1.1, 32.83], [3.59, 0.96, 31.17], [3.59, 18.51, 30.92], [1.79, 1.25, 30.58], [3.59, 16.64, 28.71], [1.79, 18.69, 28.32], [1.79, 16.95, 28.1], [1.79, 16.8, 26.45]], "largest_force_eV_per_A": 0.09}, "run_times": ["structure search with the learned potential PET-MAD and D3 (248 atoms): 817 s on 16 vCPUs (AMD EPYC).", "r²SCAN+rVV10 potentials and edges of a bulk crystal in our DFT code, 2 runs (16 atoms): 6 to 7 s each on 16 vCPUs (AMD EPYC).", "HSE06 band edges of a bulk crystal in our DFT code, 2 runs (16 atoms): 11 to 13 s each on 16 vCPUs (AMD EPYC, Intel Xeon).", "r²SCAN+rVV10 relaxation of a slab in our DFT code, 3 runs (120 to 248 atoms): 125 to 1,909 s each on 16 vCPUs (AMD EPYC).", "r²SCAN+rVV10 single point of a slab in our DFT code, 3 runs (120 to 248 atoms): 71 to 526 s each on 16 vCPUs (AMD EPYC)."]}